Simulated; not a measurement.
{"formula": "ZrMnNi6", "space_group": "P4/mmm", "property": "magnetocrystalline anisotropy and orbital moments", "method": {"name": "r²SCAN with spin–orbit coupling, in the projected form, by second variation, summed by tetrahedra", "program": "dft", "known_error": "On 20 ferromagnetic metals in our tests, given their measured structures and orders, it had the measured easy direction for 16 and the anisotropy constant within a factor of two for 10, but another order can reverse its sign. r²SCAN has no unique form for spins that can tilt. On 60 random magnets with small cells, in the DFT code but with smearing, older PAW data and coarser k-meshes, the spin–orbit part in its multicollinear form, which we trust less, differed from the projected form's by a median of 21%, and had the other sign for 6. In the projected form, second variation came within 10% of self-consistent runs for 56 of the 58 of those that had both."}, "notes": ["The anisotropy is for 0 K, and includes the dipolar energy. We haven't tested the orbital moments against measurements.", "An element's sites are numbered as they come in the structure.", "The remaining notes are on the crystal's structure and ground state.", "r²SCAN can give a metal moments that are too large, or that the real one lacks, and can choose the wrong order."], "values": {"anisotropy_constant_MJ_per_m3": -0.15, "anisotropy_energy_meV_per_magnetic_atom": -0.046, "easy_plane_at_right_angles_to": "c", "direction_is_clear_of_the_k_point_error": true, "field_that_turns_it_out_of_the_plane_T": 0.54, "spin_magnetisation_T": 0.71, "orbital_moments_μB": {"spins along c": {"Mn": 0.015, "Ni1": 0.003, "Ni2": 0.034, "Ni3": 0.026}, "spins along a": {"Mn": 0.013, "Ni1": 0.005, "Ni2": 0.039, "Ni3": 0.023}}}, "structure": {"cell": {"a": 3.654, "c": 7.232}, "sites": [["Zr", "1a", 0, 0, 0], ["Mn", "1b", 0, 0, 0.5], ["Ni", "1c", 0.5, 0.5, 0], ["Ni", "1d", 0.5, 0.5, 0.5], ["Ni", "4i", 0, 0.5, 0.2622]], "relaxed_in": "r²SCAN", "starting_structure": "a guess, made by putting other elements into a known structure and scaling its cell"}, "ground_state": {"method": "r²SCAN", "program": "dft", "energy_above_hull_meV_per_atom": 46, "magnetic_order": "ferromagnetic"}, "notes_on_the_results": {"notes": ["Spin–orbit coupling is added to the collinear state by second variation. In r²SCAN the spin moments within atomic spheres are Zr −0.10, Mn 3.71, Ni1 0.07, Ni2 0.68, Ni3 0.46 μB. The magnetic atoms are taken to be those of Mn and Ni2.", "The spins lie in the plane at right angles to c. Along c they cost 0.046 meV per magnetic atom more, so K = −0.152 MJ/m³, to within about 0.026 from the k-points and how they are summed.", "In meV per magnetic atom, the energy along a less that along c is made of +0.012 from spin–orbit coupling in second variation with smearing, −0.010 from removing the smearing and −0.047 from the dipolar fields between the atoms (without a sample's shape). Half the change in each element's spin–orbit energy is Zr −0.006, Mn +0.015, Ni +0.005. That splits what two elements cause together equally between them, and would add up to the first part if second order were exact. The shares leave out what removing the smearing adds, so they are at best a rough guide to which element causes the anisotropy.", "Orbital moments are means over a site's atoms, projected on orthogonalised (Löwdin) atomic orbitals, in second variation, and positive where parallel to the atom's spin.", "As a magnet it has no easy axis, and so no magnetic hardness.", "The dipolar part is summed over the spin density of the run without spin–orbit coupling. It leaves out each atom's field on itself, taking an atom to be all the points that lie nearest to it.", "In its projected form, r²SCAN sees the spin density only along the direction that is being tested, so a tilt of the spins away from that direction has no exchange field.", "The finest k-mesh has 3,456 points. The directions' energies are summed on it by tetrahedra, which have no smearing but converge more slowly with the k-mesh. The density, the spin and orbital moments and the elements' shares have a Gaussian smearing of 0.1 eV. The PAW data and the cutoff, of 528 eV, are the defaults of the DFT code."]}, "run_times": {"this_property": ["r²SCAN single point (8 atoms, 432 k-points, spin-polarised): 35 s on 4 vCPUs (Intel Xeon).", "NumPy and SciPy, dipolar sum over the spin density: 6 s on 4 vCPUs (Intel Xeon).", "r²SCAN single point with force-theorem magnetic anisotropy, continued from the converged state (8 atoms, 432 k-points, 3,456-point k-mesh for the non-self-consistent bands, spin-polarised): 5.2 min on 4 vCPUs (Intel Xeon).", "Together these used 24 vCPU-minutes."]}}